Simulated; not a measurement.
{"material": "Cmcm Sr₂Ta₂O₇(010) on P-4m2 AlGaAs₂(100) [zincblende (110)]", "family": "junctions of semiconductors and insulators", "design": {"substrate": "AlGaAs2", "film": "Sr2Ta2O7", "fit": 1}, "method": "One abrupt interface between two stoichiometric slabs in vacuum, at 0 K, with the film strained to the substrate. Indices are on the axes of each space group's standard setting. Each crystal was relaxed beforehand in r²SCAN+rVV10 in VASP. The learned potential PET-MAD ranked its faces and endings, and with D3 chose the arrangement, and but for magnetic metals and some other magnets set the film's thinning and inner displacements and each slab's far face, which DFT holds as they are. r²SCAN+rVV10 in our DFT code (PAW, 480 eV, dipole correction) relaxed up to 6 Å on each side of the interface, and the same atoms of each slab alone, for up to three pairs of endings. The values are those of the pair with the highest work of separation less the cost of its two cuts, which is the potential's less what the bare slabs gain in DFT. Band edges are those of the unstrained bulk crystals in HSE06, plus any spin–orbit shift from r²SCAN in VASP, lined up by the atoms' potentials in each slab's middle, and followed to the interface along any field there.", "check_against_measurements": {"summary": "The valence offsets were compared with published measurements on 103 pairs, whatever face was measured, and the conduction offsets on 40, many of them derived from measured gaps. They were 0.91 and 0.93 eV off (root mean square). Half of the valence offsets were within 0.38 eV, but 19 missed by over 1 eV, and the worst by 3.9 eV. Sorted afterwards, those with a face that is said to be made neutral by a partly filled plane, or with a warning of a field, did no better than predicting no change, and those with a gap of over 6 eV were about 1.2 eV off. The work and the dipole are unchecked. About a fifth of the library was added after this comparison: most of its magnets, ordered alloys and semimetals, every crystal of over 24 atoms, and those with Pr, Nd or a noble gas.", "properties": {"valence offset": {"bar": "missed, with a mean error in a change of 0.92 eV, against a bar of 0.35 and 1.76 for predicting no change", "least_change_taken_as_resolved": "0.95 eV"}, "conduction offset": {"bar": "missed, with a mean error in a change of 0.70 eV, against a bar of 0.35 and 1.42 for predicting no change", "least_change_taken_as_resolved": "0.95 eV"}}}, "known_limit": "Our DFT code often warns that a k-mesh, which is shifted off Γ, lacks the crystal's symmetry. For 107 bulk crystals with that warning, the HSE06 gaps were within 0.1 eV of VASP's. Its effect on the slabs is untested.", "warnings": ["Under this face, AlGaAs₂'s ordered cell has planes with unlike shares of Ga and Al, where a random alloy's are alike. So its bare levels and the values belong to this ordering and ending, and needn't be the alloy's.", "AlGaAs₂ is a small ordered cell, which stands for a crystal whose mixed atoms are usually disordered. Its gap and band edges may differ from a random one's by a few tenths of an eV.", "Nothing tests how far the two crystals would react in time, or whether this interface could be grown. Other faces, endings or oxygen contents can give very different values."], "substrate": {"formula": "AlGaAs2", "space_group": "P-4m2", "lattice_lengths_A": [3.996, 3.996, 5.672], "face": "(100)", "cells_in_the_ending": 1, "outer_planes_before_relaxing": "AlAs, GaAs at 2.0 Å", "on_the_relaxed_bare_face": "each element's outermost atom lies at a depth of 0.0 Å for As, 0.7 Å for Al and 2.2 Å for Ga", "hse06_gap_eV": 1.75, "r2scan_rvv10_gap_without_spin_orbit_coupling_eV": 1.46, "spin_orbit_coupling_included": true, "bare_ionisation_energy_eV": 5.42, "bare_electron_affinity_eV": 3.67}, "film": {"formula": "Sr2Ta2O7", "space_group": "Cmcm", "lattice_lengths_A": [3.955, 27.185, 5.689], "face": "(010)", "cells_in_the_ending": 1, "outer_planes_before_relaxing": "SrO₂, TaO at 1.6 Å", "on_the_relaxed_bare_face": "each element's outermost atom lies at a depth of 0.0 Å for O, 0.5 Å for Sr and 1.2 Å for Ta", "note": "The lattice lengths are the unstrained crystal's, and the bare levels the strained film's.", "hse06_gap_eV": 4.36, "r2scan_rvv10_gap_without_spin_orbit_coupling_eV": 3.43, "spin_orbit_coupling_included": true, "bare_ionisation_energy_eV": 7.51, "bare_electron_affinity_eV": 3.15}, "fit": "1 cell of Sr₂Ta₂O₇(010) on 1 of AlGaAs₂(100), with [100] along [010], in 22.7 Å² and 68 atoms; the film is strained by +1.0% and −0.3% in the plane and −0.1% along its normal", "values": {"valence_offset_eV": -4.0, "conduction_offset_eV": -1.39, "work_of_separation_J_per_m2": 1.18, "shortest_distance_across_A": 1.89, "interface_dipole_eV": -1.91, "alignment": "staggered (type II), with the lower conduction edge in Sr₂Ta₂O₇ and the higher valence edge in AlGaAs₂"}, "standard_errors": {}, "definitions": {"valence_offset_eV": "The film's valence edge less the substrate's.", "conduction_offset_eV": "The film's conduction edge less the substrate's.", "work_of_separation_J_per_m2": "The energy to part the interface into two relaxed slabs, with the film still strained.", "shortest_distance_across_A": "The shortest distance between an atom of the substrate and one of the film.", "interface_dipole_eV": "How far joining raises the film's levels against the substrate's, from where a common vacuum level puts them."}, "search": ["the learned potential PET-MAD, with D3's dispersion, relaxed 32 placings of 2 pairs of endings, and has a work of separation of 1.21 J/m² for this one", "AlGaAs₂ ends, before relaxing and in one cell of its face, in AlAs, GaAs at 2.0 Å", "Sr₂Ta₂O₇ ends, before relaxing and in one cell of its face, in SrO₂, TaO at 1.6 Å", "AlGaAs₂'s indices are on its ordered cell's axes, and its (100) is the (110) face of its parent zincblende"], "other_endings": ["in the same DFT with AlGaAs₂ ending in GaAs, AlAs at 2.0 Å, which ranks 0.42 J/m² behind: valence offset −3.62 eV, conduction offset −1.01 eV, dipole −1.62 eV and work of separation 0.77 J/m², with a bare ionisation energy of 5.51 eV for AlGaAs₂ and O–Ga nearest across (its joined cell's furthest atom, of O, moved 0.72 Å)"], "bonding": "shortest distance across 1.89 Å (O–Al, the film's atom first); contacts within 1.17 times their covalent radii and 0.7 Å of both atoms' shortest: O–Al 4.4 per nm² at 1.89 Å, Sr–As 4.4 per nm² at 3.02 Å", "structure": {"cell_A": [[3.996, 0.0, 0.0], [0.0, 5.672, 0.0], [0.0, 0.0, 64.0]], "symbols": "Ga As Al As Ga As Al As Ga As Al As Ga As Al As Ga As Al As Ga As Al As Sr O O Ta O O O Ta Sr O O O O Sr Ta O O O Ta O O Sr Sr O O Ta O O O Ta Sr O O O O Sr Ta O O O Ta O O Sr", "substrate_atoms": 24, "positions_from_the_learned_potential_A": [[3.99, 5.25, 8.22], [1.99, 4.08, 7.53], [2.0, 2.85, 9.66], [3.99, 1.43, 9.77], [0.0, 5.65, 11.77], [2.0, 4.22, 11.73], [2.0, 2.84, 13.75], [0.0, 1.42, 13.75], [0.0, 0.0, 15.75], [2.0, 4.25, 15.75], [2.0, 2.84, 17.75], [0.0, 1.42, 17.75], [0.0, 0.0, 19.74], [2.0, 4.25, 19.74], [2.0, 2.84, 21.74], [0.0, 1.42, 21.74], [0.0, 0.0, 23.74], [2.0, 4.25, 23.74], [2.0, 2.85, 25.78], [3.99, 1.44, 25.7], [0.0, 0.02, 27.68], [2.0, 4.26, 27.78], [1.99, 2.69, 29.7], [3.99, 1.36, 29.66], [2.0, 2.5, 55.99], [0.0, 3.9, 56.46], [0.0, 1.11, 56.47], [0.0, 5.35, 55.35], [2.0, 5.35, 55.01], [4.0, 3.97, 53.63], [3.99, 1.08, 53.63], [0.01, 2.52, 52.4], [2.01, 5.36, 52.4], [2.0, 2.52, 52.2], [3.99, 3.94, 50.92], [0.0, 1.1, 50.92], [2.0, 5.35, 49.64], [2.0, 2.52, 49.46], [4.0, 5.35, 49.43], [0.0, 3.9, 48.21], [3.99, 1.14, 48.21], [2.0, 2.52, 46.85], [4.0, 2.52, 46.57], [4.0, 3.87, 45.29], [0.0, 1.17, 45.3], [2.0, 5.35, 45.15], [4.0, 2.52, 43.12], [2.0, 4.0, 42.97], [2.0, 1.03, 42.97], [2.0, 5.35, 41.69], [4.0, 5.35, 41.41], [2.0, 3.97, 40.05], [2.0, 1.06, 40.05], [2.0, 2.52, 38.83], [4.0, 5.35, 38.81], [4.0, 2.52, 38.62], [2.0, 3.94, 37.35], [2.0, 1.1, 37.34], [4.0, 5.34, 36.02], [4.0, 2.52, 35.94], [2.0, 5.33, 35.86], [2.0, 4.03, 34.48], [2.0, 1.32, 34.83], [3.99, 2.54, 33.23], [2.0, 2.27, 33.04], [2.0, 3.4, 31.42], [2.0, 0.64, 32.27], [3.99, 4.92, 31.9]], "relaxed_positions_A": [[3.99, 5.25, 8.22], [1.99, 4.08, 7.53], [2.0, 2.85, 9.66], [3.99, 1.43, 9.77], [0.0, 5.65, 11.77], [2.0, 4.22, 11.73], [2.0, 2.84, 13.75], [0.0, 1.42, 13.75], [0.0, 0.0, 15.75], [2.0, 4.25, 15.75], [2.0, 2.84, 17.75], [0.0, 1.42, 17.75], [0.0, 0.0, 19.74], [2.0, 4.25, 19.74], [2.0, 2.84, 21.74], [0.0, 1.42, 21.74], [0.0, 0.0, 23.74], [2.0, 4.25, 23.74], [2.0, 2.85, 25.77], [4.0, 1.44, 25.7], [-0.0, 0.02, 27.67], [2.0, 4.27, 27.8], [2.0, 2.68, 29.69], [4.0, 1.36, 29.68], [2.0, 2.51, 56.03], [0.0, 3.9, 56.51], [0.0, 1.12, 56.52], [0.0, 5.35, 55.4], [2.0, 5.36, 55.05], [4.0, 3.97, 53.67], [3.99, 1.08, 53.68], [0.01, 2.52, 52.45], [2.0, 5.36, 52.45], [2.0, 2.52, 52.24], [3.99, 3.94, 50.97], [0.0, 1.1, 50.96], [2.0, 5.36, 49.68], [2.0, 2.52, 49.5], [4.0, 5.36, 49.48], [0.0, 3.9, 48.26], [3.99, 1.14, 48.26], [2.0, 2.52, 46.89], [4.0, 2.52, 46.62], [3.99, 3.87, 45.34], [-0.0, 1.17, 45.34], [2.0, 5.36, 45.19], [4.0, 2.52, 43.16], [2.0, 4.01, 43.01], [2.0, 1.03, 43.01], [2.0, 5.36, 41.74], [4.0, 5.36, 41.46], [2.0, 3.98, 40.1], [2.0, 1.07, 40.1], [2.0, 2.52, 38.88], [4.0, 5.36, 38.85], [4.0, 2.52, 38.67], [2.0, 3.94, 37.39], [2.0, 1.1, 37.39], [4.0, 5.34, 36.08], [3.99, 2.52, 35.94], [2.0, 5.34, 35.89], [2.0, 4.01, 34.54], [2.0, 1.3, 34.86], [3.99, 2.52, 33.28], [2.0, 2.27, 33.05], [2.0, 3.38, 31.44], [2.0, 0.63, 32.32], [4.0, 4.95, 31.87]], "largest_force_eV_per_A": 0.039}, "run_times": ["structure search with the learned potential PET-MAD and D3 (68 atoms): 264 s on 16 vCPUs (AMD EPYC).", "r²SCAN+rVV10 potentials and edges of a bulk crystal in our DFT code, 2 runs (4 to 22 atoms): 7 s each on 16 vCPUs (AMD EPYC, Intel Xeon).", "HSE06 band edges of a bulk crystal in our DFT code (4 atoms): 9 s on 16 vCPUs (AMD EPYC).", "HSE06 band edges of a bulk crystal in our DFT code (22 atoms): 16 s on 60 vCPUs (Intel Xeon).", "r²SCAN+rVV10 relaxation of a slab in our DFT code, 5 runs (24 to 68 atoms): 43 to 324 s each on 16 vCPUs (Intel Xeon).", "r²SCAN+rVV10 single point of a slab in our DFT code, 5 runs (24 to 68 atoms): 18 to 91 s each on 16 vCPUs (AMD EPYC)."]}